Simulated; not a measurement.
{"material": "Fddd TiGe₂(111) on R-3 CaMgC₂O₆(21-34)", "family": "metals on semiconductors and insulators", "design": {"substrate": "CaMgC2O6", "film": "TiGe2", "fit": 1}, "method": "One abrupt interface between two stoichiometric slabs in vacuum, at 0 K, with the film strained to the substrate. Indices are on the axes of each space group's standard setting. Each crystal was relaxed beforehand in r²SCAN+rVV10 in VASP. The learned potential PET-MAD ranked its faces and endings, and with D3 chose the arrangement, and but for magnetic metals and some other magnets set the film's thinning and inner displacements and each slab's far face, which DFT holds as they are. r²SCAN+rVV10 in our DFT code (PAW, 480 eV, dipole correction) relaxed up to 6 Å on each side of the interface, and the same atoms of each slab alone, for up to three pairs of endings. The values are those of the pair with the highest work of separation less the cost of its two cuts, which is the potential's less what the bare slabs gain in DFT. Band edges are those of the unstrained bulk crystals in HSE06, plus any spin–orbit shift from r²SCAN in VASP, lined up by the atoms' potentials in each slab's middle, and followed to the interface along any field there.", "check_against_measurements": {"summary": "The barriers were compared with published measurements on 249 pairs, whatever face was measured and with a pair's two barriers related by its measured gap, and were 0.45 eV off for electrons and 0.53 for holes (root mean square), with the largest misses on wide gaps. Their differences between two substrates under one metal beat predicting none, though for electrons only narrowly without the gaps of over 5 eV, but those between two metals on one substrate didn't: they were 0.44 eV off against 0.38, though 70% of those measured at 0.2 eV or more had the right sign. The works were compared with those of 62 pairs, mostly from liquid drops on ceramics or glass and then raised by 28% (the median by which the solid metals' calculated surface energies exceed their liquids' measured surface tensions), and were 0.76 J/m² too high on average, most of all on nitrides, SiC and diamond, and their differences were worse than predicting none (1.04 against 0.54 J/m²). The dipole is unchecked. Where two metals' barriers were calculated to differ by 0.65 eV or more, the measured difference was typically a third of that, so a ranking of metals is the calculation's, and may not hold in real contacts. The 25 electron barriers that were calculated at 0.6 eV or less, with 1.5 eV or more for holes, were 0.5 eV too low on average. About a fifth of the library was added after this comparison: most of its magnets, ordered alloys and semimetals, every crystal of over 24 atoms, and those with Pr, Nd or a noble gas. Eleven electron barriers with those metals, seven of them Cr's, were then 0.77 eV off, or 0.43 without Cr on BN, which was 2.2 eV too low. Three more were stopped unfinished.", "properties": {"electron barrier": {"bar": "missed, with an error in a change of substrate of 0.63 eV, against a bar of 0.40 and 1.31 for predicting no change", "least_change_taken_as_resolved": "0.65 eV"}, "hole barrier": {"bar": "missed, with an error in a change of substrate of 0.80 eV, against a bar of 0.40 and 1.71 for predicting no change", "least_change_taken_as_resolved": "0.8 eV"}}, "failed": {"a barrier's change between two metals on one substrate": "an error of 0.44 eV, against a bar of 0.40 and 0.38 for predicting no change", "work of separation": "an error in a change of 1.04 J/m², against a bar of 0.45 and 0.54 for predicting no change"}}, "known_limit": "Against measurements of liquid metals on crystals with a gap, this method's works of separation did worse than predicting no change. They are those of ideal, clean faces, and can be many times the measured ones, above all on diamond, SiC and nitrides. Our DFT code often warns that a k-mesh, which is shifted off Γ, lacks the crystal's symmetry. For 107 bulk crystals with that warning, the HSE06 gaps were within 0.1 eV of VASP's. Its effect on the slabs is untested.", "warnings": ["Nothing tests how far the two crystals would react in time, or whether this interface could be grown. Other faces, endings or oxygen contents can give very different values."], "caution": "Some of these results are doubtful; see the notes after them.", "substrate": {"formula": "CaMgC2O6", "space_group": "R-3", "lattice_lengths_A": [4.799, 4.799, 15.788], "face": "(21-34)", "cells_in_the_ending": 1, "outer_planes_before_relaxing": "O₂, CaMgCO at 1.0 Å, CO at 1.3 Å, O₂ at 1.6 Å", "on_the_relaxed_bare_face": "each element's outermost atom lies at a depth of 0.0 Å for O, 0.6 Å for C, 0.7 Å for Mg and 0.9 Å for Ca", "hse06_gap_eV": 7.2, "r2scan_rvv10_gap_without_spin_orbit_coupling_eV": 5.84, "spin_orbit_coupling_included": false, "bare_ionisation_energy_eV": 8.22, "bare_electron_affinity_eV": 1.02}, "film": {"formula": "TiGe2", "space_group": "Fddd", "lattice_lengths_A": [5.016, 8.589, 8.74], "face": "(111)", "cells_in_the_ending": 1, "outer_planes_before_relaxing": "Ge, Ge at 1.0 Å, Ti at 1.3 Å, Ti at 2.3 Å", "on_the_relaxed_bare_face": "each element's outermost atom lies at a depth of 0.0 Å for Ge and 1.1 Å for Ti", "note": "The lattice lengths are the unstrained crystal's, and the bare levels the strained film's.", "bare_work_function_eV": 4.5}, "fit": "3 cells of TiGe₂(111) on 1 of CaMgC₂O₆(21-34), with [01-1] along [01-1-1], in 71.9 Å² and 184 atoms; the film is strained by +3.4% and −4.4% in the plane and +0.5% along its normal", "values": {"electron_barrier_eV": 3.01, "hole_barrier_eV": 4.18, "work_of_separation_J_per_m2": 0.41, "shortest_distance_across_A": 2.09, "interface_dipole_eV": 0.47}, "standard_errors": {}, "definitions": {"electron_barrier_eV": "The substrate's conduction edge less the Fermi level.", "hole_barrier_eV": "The Fermi level less the substrate's valence edge.", "work_of_separation_J_per_m2": "The energy to part the interface into two relaxed slabs, with the film still strained.", "shortest_distance_across_A": "The shortest distance between an atom of the substrate and one of the film.", "interface_dipole_eV": "How far joining raises the film's levels against the substrate's, from where a common vacuum level puts them."}, "search": ["the learned potential PET-MAD, with D3's dispersion, relaxed 32 placings, and has a work of separation of 0.49 J/m² for this one", "CaMgC₂O₆ ends, before relaxing and in one cell of its face, in O₂, CaMgCO at 1.0 Å, CO at 1.3 Å, O₂ at 1.6 Å", "TiGe₂ ends, before relaxing and in one cell of its face, in Ge, Ge at 1.0 Å, Ti at 1.3 Å, Ti at 2.3 Å"], "other_endings": [], "bonding": "shortest distance across 2.09 Å (Ge–O, the film's atom first); contacts within 1.17 times their covalent radii and 0.7 Å of both atoms' shortest: Ge–O 1.4 per nm² at 2.09 Å, Ge–Mg 1.4 per nm² at 2.84 Å, Ge–Ca 1.4 per nm² at 3.35 Å", "structure": {"cell_A": [[5.947, 0.0, 0.0], [-2.075, 12.092, 0.0], [0.0, 0.0, 46.08]], "symbols": "O O O C Ca Mg C O O O O O O C Ca Mg C O O O O O O C Ca Mg C O O O O O O C Ca Mg C O O O O O O C Ca Mg C O O O O O O C Ca Mg C O O O O O O C Ca Mg C O O O O O O C Ca Mg C O O O O O O C Ca Mg C O O O O O O C Ca Mg C O O O O O O C Ca Mg C O O O O O O C Ca Mg C O O O O O O C Ca Mg C O O O Ge Ge Ti Ti Ge Ge Ge Ge Ti Ti Ge Ge Ge Ge Ti Ti Ge Ge Ge Ge Ti Ti Ge Ge Ge Ge Ti Ti Ge Ge Ge Ge Ti Ti Ge Ge Ge Ge Ti Ti Ge Ge Ge Ge Ti Ti Ge Ge Ge Ge Ti Ti Ge Ge", "substrate_atoms": 130, "positions_from_the_learned_potential_A": [[0.22, 11.26, 7.02], [1.41, 3.39, 7.45], [1.17, 5.62, 7.54], [1.04, 4.44, 8.03], [1.61, 1.2, 8.2], [0.42, 7.28, 8.22], [0.17, 10.56, 8.05], [0.01, 9.25, 8.06], [4.46, 6.89, 8.52], [3.33, 11.44, 8.78], [0.14, 11.15, 9.21], [0.47, 4.35, 9.24], [5.46, 1.53, 9.17], [5.14, 0.32, 9.54], [3.99, 9.37, 9.59], [4.75, 3.36, 9.75], [4.13, 6.4, 9.65], [3.76, 5.18, 9.8], [2.88, 2.39, 9.92], [1.21, 7.3, 10.05], [4.13, 7.2, 10.66], [4.61, 0.14, 10.71], [1.8, 9.33, 10.74], [1.23, 8.21, 10.97], [1.75, 5.15, 11.05], [0.81, 11.18, 11.09], [2.39, 2.12, 11.07], [1.87, 0.97, 11.3], [-1.01, 10.23, 11.51], [5.28, 3.12, 11.67], [2.36, 3.03, 11.98], [0.7, 7.96, 12.11], [-0.28, 5.22, 12.27], [5.18, 4.06, 12.54], [-0.14, 0.98, 12.56], [-1.18, 7.05, 12.57], [-1.57, 10.01, 12.65], [3.89, 8.86, 12.93], [2.95, 6.12, 12.93], [1.26, 11.06, 13.1], [-1.68, 10.97, 13.49], [4.65, 3.82, 13.67], [3.75, 1.07, 13.73], [1.18, 12.0, 13.98], [1.8, 8.95, 14.03], [2.84, 2.9, 14.03], [2.42, 5.89, 14.07], [1.92, 4.73, 14.32], [1.02, 1.99, 14.38], [-0.68, 6.92, 14.56], [2.34, 6.83, 14.95], [0.64, 11.77, 15.13], [-0.26, 9.03, 15.19], [-0.76, 7.86, 15.44], [-0.14, 4.81, 15.49], [-1.18, 10.85, 15.49], [0.48, 1.75, 15.53], [-0.01, 0.59, 15.78], [2.96, 9.94, 15.84], [3.33, 2.78, 16.02], [0.4, 2.69, 16.41], [-1.3, 7.63, 16.59], [3.75, 4.88, 16.65], [3.25, 3.72, 16.9], [3.87, 0.66, 16.94], [2.84, 6.71, 16.94], [2.42, 9.7, 16.99], [1.92, 8.54, 17.24], [1.02, 5.8, 17.3], [-0.68, 10.73, 17.48], [2.34, 10.64, 17.87], [2.71, 3.48, 18.05], [1.81, 0.74, 18.11], [-0.76, 11.67, 18.36], [-0.14, 8.62, 18.4], [0.9, 2.57, 18.4], [0.48, 5.56, 18.45], [-0.01, 4.4, 18.7], [5.03, 1.65, 18.76], [3.33, 6.59, 18.94], [0.4, 6.5, 19.33], [-1.3, 11.44, 19.51], [3.75, 8.69, 19.57], [3.25, 7.53, 19.82], [3.87, 4.47, 19.86], [2.84, 10.52, 19.86], [4.5, 1.42, 19.91], [4.0, 0.25, 20.16], [1.02, 9.6, 20.22], [1.4, 2.45, 20.4], [4.42, 2.34, 20.8], [2.72, 7.3, 20.96], [1.8, 4.53, 21.04], [1.3, 3.38, 21.29], [1.93, 0.36, 21.28], [0.93, 6.37, 21.33], [0.49, 9.37, 21.35], [0.02, 8.21, 21.63], [-0.91, 5.51, 21.65], [3.33, 10.47, 21.92], [0.38, 10.32, 22.21], [0.76, 3.14, 22.43], [-0.04, 0.4, 22.72], [3.29, 11.33, 22.87], [3.89, 8.28, 22.74], [4.86, 2.22, 22.8], [4.49, 5.24, 22.77], [4.0, 4.07, 22.97], [3.09, 1.17, 23.2], [1.48, 6.26, 23.32], [4.4, 6.15, 23.68], [2.76, 11.04, 24.0], [1.93, 8.33, 24.02], [1.45, 7.14, 24.26], [2.01, 4.1, 24.28], [0.93, 10.07, 24.1], [2.43, 0.93, 24.28], [0.17, 11.81, 24.7], [-0.82, 9.1, 24.62], [4.86, 2.28, 25.04], [1.83, 1.85, 24.93], [1.0, 6.85, 25.4], [0.03, 4.19, 25.37], [4.88, 3.51, 25.42], [0.12, 0.29, 25.58], [-0.84, 6.05, 25.55], [-1.42, 8.95, 25.74], [4.34, 7.8, 26.25], [4.09, 10.02, 26.35], [3.83, 4.16, 25.79], [-0.28, 2.64, 39.06], [2.32, 2.81, 38.38], [0.96, 0.51, 37.95], [4.05, 1.19, 37.06], [0.18, 2.88, 36.61], [3.79, 11.68, 35.75], [2.01, 1.23, 35.43], [5.05, 2.01, 34.42], [1.17, 3.67, 34.11], [0.97, 0.42, 33.13], [3.04, 2.07, 32.8], [0.14, 2.86, 31.82], [4.91, 0.49, 31.45], [1.94, 1.21, 30.59], [-1.32, 10.94, 30.22], [1.2, 3.56, 29.33], [-0.2, 1.3, 28.76], [2.43, 1.46, 28.12], [0.32, 10.7, 39.06], [2.92, 10.87, 38.38], [1.56, 8.57, 37.95], [-1.29, 9.25, 37.06], [0.78, 10.94, 36.61], [0.52, 7.65, 35.75], [2.61, 9.29, 35.43], [-0.3, 10.08, 34.42], [1.77, 11.73, 34.11], [1.56, 8.48, 33.15], [3.61, 10.15, 32.82], [0.74, 10.95, 31.82], [-0.47, 8.56, 31.48], [2.53, 9.25, 30.65], [1.34, 6.92, 30.23], [1.81, 11.63, 29.27], [0.47, 9.33, 28.92], [3.15, 9.62, 28.15], [2.99, 6.67, 39.06], [-0.35, 6.84, 38.38], [4.23, 4.54, 37.95], [1.38, 5.22, 37.06], [3.45, 6.91, 36.61], [3.19, 3.62, 35.75], [-0.66, 5.26, 35.43], [2.37, 6.04, 34.42], [4.44, 7.7, 34.11], [4.24, 4.45, 33.14], [0.35, 6.12, 32.83], [3.39, 6.92, 31.83], [2.22, 4.52, 31.5], [-0.75, 5.25, 30.69], [4.03, 2.9, 30.18], [4.43, 7.63, 29.24], [3.07, 5.31, 28.92], [-0.21, 5.45, 28.3]], "relaxed_positions_A": [[0.22, 11.26, 7.02], [1.41, 3.39, 7.45], [1.17, 5.62, 7.54], [1.04, 4.44, 8.03], [1.61, 1.2, 8.2], [0.42, 7.28, 8.22], [0.17, 10.56, 8.05], [0.01, 9.25, 8.06], [4.46, 6.89, 8.52], [3.33, 11.44, 8.78], [0.14, 11.15, 9.21], [0.47, 4.35, 9.24], [5.46, 1.53, 9.17], [5.14, 0.32, 9.54], [3.99, 9.37, 9.59], [4.75, 3.36, 9.75], [4.13, 6.4, 9.65], [3.76, 5.18, 9.8], [2.88, 2.39, 9.92], [1.21, 7.3, 10.05], [4.13, 7.2, 10.66], [4.61, 0.14, 10.71], [1.8, 9.33, 10.74], [1.23, 8.21, 10.97], [1.75, 5.15, 11.05], [0.81, 11.18, 11.09], [2.39, 2.12, 11.07], [1.87, 0.97, 11.3], [-1.01, 10.23, 11.51], [5.28, 3.12, 11.67], [2.36, 3.03, 11.98], [0.7, 7.96, 12.11], [-0.28, 5.22, 12.27], [5.18, 4.06, 12.54], [-0.14, 0.98, 12.56], [-1.18, 7.05, 12.57], [-1.57, 10.01, 12.65], [3.89, 8.86, 12.93], [2.95, 6.12, 12.93], [1.26, 11.06, 13.1], [-1.68, 10.97, 13.49], [4.65, 3.82, 13.67], [3.75, 1.07, 13.73], [1.18, 12.0, 13.98], [1.8, 8.95, 14.03], [2.84, 2.9, 14.03], [2.42, 5.89, 14.07], [1.92, 4.73, 14.32], [1.02, 1.99, 14.38], [-0.68, 6.92, 14.56], [2.34, 6.83, 14.95], [0.64, 11.77, 15.13], [-0.26, 9.03, 15.19], [-0.76, 7.86, 15.44], [-0.14, 4.81, 15.49], [-1.18, 10.85, 15.49], [0.48, 1.75, 15.53], [-0.01, 0.59, 15.78], [2.96, 9.94, 15.84], [3.33, 2.78, 16.02], [0.4, 2.69, 16.41], [-1.3, 7.63, 16.59], [3.75, 4.88, 16.65], [3.25, 3.72, 16.9], [3.87, 0.66, 16.94], [2.84, 6.71, 16.94], [2.42, 9.7, 16.99], [1.92, 8.54, 17.24], [1.02, 5.8, 17.3], [-0.68, 10.73, 17.48], [2.34, 10.64, 17.87], [2.71, 3.48, 18.05], [1.81, 0.74, 18.11], [-0.76, 11.67, 18.36], [-0.14, 8.62, 18.4], [0.9, 2.57, 18.4], [0.48, 5.56, 18.45], [-0.01, 4.4, 18.7], [5.03, 1.65, 18.76], [3.33, 6.59, 18.94], [0.4, 6.5, 19.33], [-1.3, 11.44, 19.51], [3.75, 8.69, 19.57], [3.25, 7.53, 19.82], [3.87, 4.47, 19.86], [2.84, 10.52, 19.86], [4.5, 1.42, 19.91], [4.0, 0.25, 20.16], [1.02, 9.6, 20.22], [1.4, 2.45, 20.4], [4.41, 2.34, 20.79], [2.72, 7.3, 20.96], [1.79, 4.54, 21.01], [1.29, 3.39, 21.28], [1.92, 0.36, 21.3], [0.92, 6.37, 21.34], [0.47, 9.37, 21.35], [0.0, 8.21, 21.62], [-0.93, 5.53, 21.65], [3.32, 10.45, 21.92], [0.36, 10.32, 22.21], [0.75, 3.16, 22.42], [-0.06, 0.41, 22.67], [3.27, 11.34, 22.85], [3.89, 8.27, 22.76], [4.85, 2.22, 22.82], [4.48, 5.24, 22.77], [3.96, 4.08, 22.95], [3.06, 1.18, 23.17], [1.5, 6.26, 23.31], [4.4, 6.14, 23.69], [2.74, 11.08, 23.98], [1.9, 8.35, 23.99], [1.43, 7.16, 24.24], [2.01, 4.11, 24.31], [0.91, 10.08, 24.12], [2.38, 0.95, 24.25], [0.12, 11.82, 24.66], [-0.84, 9.13, 24.59], [4.85, 2.28, 24.98], [1.79, 1.86, 24.89], [0.94, 6.88, 25.37], [0.01, 4.2, 25.33], [4.87, 3.51, 25.38], [0.1, 0.3, 25.62], [-0.88, 6.04, 25.62], [-1.47, 8.97, 25.71], [4.26, 7.81, 26.18], [4.05, 10.04, 26.32], [3.82, 4.14, 25.78], [-0.32, 2.66, 39.1], [2.29, 2.83, 38.42], [0.92, 0.53, 37.99], [4.02, 1.21, 37.09], [0.14, 2.9, 36.65], [3.76, 11.7, 35.79], [1.98, 1.25, 35.47], [5.01, 2.03, 34.46], [1.13, 3.69, 34.15], [0.94, 0.42, 33.15], [2.99, 2.1, 32.84], [0.13, 2.88, 31.86], [4.91, 0.52, 31.48], [1.94, 1.2, 30.58], [-1.33, 10.98, 30.21], [1.22, 3.6, 29.33], [-0.19, 1.36, 28.79], [2.51, 1.54, 28.15], [0.28, 10.72, 39.1], [2.89, 10.89, 38.42], [1.52, 8.59, 37.99], [-1.33, 9.27, 37.09], [0.74, 10.96, 36.65], [0.48, 7.67, 35.79], [2.57, 9.32, 35.47], [-0.34, 10.1, 34.46], [1.73, 11.75, 34.15], [1.54, 8.49, 33.16], [3.59, 10.17, 32.87], [0.72, 10.94, 31.86], [-0.47, 8.57, 31.49], [2.56, 9.28, 30.66], [1.34, 6.98, 30.3], [1.83, 11.7, 29.27], [0.52, 9.37, 28.92], [3.12, 9.65, 28.15], [2.96, 6.69, 39.1], [-0.39, 6.86, 38.42], [4.2, 4.56, 37.99], [1.34, 5.24, 37.09], [3.41, 6.93, 36.65], [3.16, 3.64, 35.79], [-0.7, 5.28, 35.47], [2.33, 6.07, 34.46], [4.4, 7.72, 34.15], [4.21, 4.45, 33.17], [0.32, 6.12, 32.84], [3.41, 6.9, 31.87], [2.22, 4.55, 31.51], [-0.75, 5.23, 30.59], [4.01, 2.91, 30.25], [4.47, 7.66, 29.21], [3.1, 5.36, 28.89], [0.05, 5.63, 28.27]], "largest_force_eV_per_A": 0.028}, "notes_on_the_results": {"warnings": ["The joined cell has rearranged, moving an atom of O in CaMgC₂O₆ by 1.9 Å, and another search could end elsewhere.", "Alone, the slab of CaMgC₂O₆ has rearranged, moving an atom of O by 2.0 Å, much as in the joined cell. Its bare levels are that slab's, and the work is measured against it."]}, "run_times": ["structure search with the learned potential PET-MAD and D3 (184 atoms): 670 s on 16 vCPUs (AMD EPYC).", "r²SCAN+rVV10 potentials and edges of a bulk crystal in our DFT code (10 atoms): 6 s on 16 vCPUs (AMD EPYC).", "HSE06 band edges of a bulk crystal in our DFT code (10 atoms): 7 s on 16 vCPUs (Intel Xeon).", "r²SCAN+rVV10 relaxation of a slab in our DFT code, 4 runs (54 to 184 atoms): 91 to 2,031 s each on 16 vCPUs (AMD EPYC, Intel Xeon).", "r²SCAN+rVV10 single point of a slab in our DFT code (184 atoms): 220 s on 60 vCPUs (AMD EPYC).", "r²SCAN+rVV10 single point of a slab in our DFT code, 2 runs (54 to 130 atoms): 61 to 117 s each on 16 vCPUs (AMD EPYC)."]}